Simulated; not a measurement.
{"title": "Diffusion of Zn through NbB₂, as an interstitial", "series": ["Guests in NbB₂, between the sites", "Zn in conducting borides, oxides and phosphides, between the sites"], "method": "Plane-wave PAW DFT in our DFT code, in a neutral periodic cell of the ideal crystal, of fixed size, at 0 K, with no zero-point energy or spin–orbit coupling. The learned potentials PET-MAD-S 1.6 and PET-OMat-S 1.0 proposed starting structures, and give none of the values. r²SCAN relaxed them with quicker settings: a 2×2×2 k-mesh, a smearing of 0.2 eV, coarser grids, larger cores for a host's late metals, and plane waves that fade out around 390 eV. r²SCAN's energies are single points at those structures, on a 6×6×5 mesh (interpolated from a coarser one) with that cutoff at 390 eV and a search for lower electronic and magnetic states, and are extrapolated from a smearing of 0.1 eV to none. PBEsol, RPBE and optB86b-vdW gave single points on the coarse mesh, with spin only where r²SCAN has moments and with those structures stretched to each one's own lattice, and take r²SCAN's correction for the mesh.", "search": "As the barrier was high, each potential led a search of its own. In the one that is kept, the potential found 15 forms and tried 85 paths between them. Over both, r²SCAN made 70 relaxations, screened the saddles that could matter by single points, and made 56 climbing-image elastic bands, from bent starts. No saddle's vibrations were calculated. The search lets the guest push out a host atom that stays near, but adds no other defect to the ideal crystal. This is diffusion through the perfect lattice, while in a real film grain boundaries are often much faster.", "definitions": "The migration barrier is the highest saddle of the lowest path found on which the guest can travel without end, over the defect's lowest form. The highest saddle over the guest's own element is the solution energy plus the barrier. The guest comes from hexagonal close-packed Zn. A relaxation volume is by how much the defect would swell the crystal at a fixed shape (which the bulk modulus also assumes), and directions are on the conventional cell's three axes.", "known_errors": "Interstitials' barriers in compounds haven't been checked against measurements. In tests, a final mesh 1.6 times as dense moved 9 barriers by 0.01 eV on average (0.4% of their size, and 0.03 eV at most), and 21 vacancies' formation energies by 0.03 eV on average (1.4% of their size, and 0.13 eV at most). Cells of twice the size moved 14 barriers by 0.09 eV on average (3.0% of their size, and 0.39 eV at most), and 12 vacancies' formation energies by 0.07 eV on average (2.3% of their size, and 0.29 eV at most). VASP in our DFT code's place moved 7 barriers by 0.01 eV on average (0.3% of their size, and 0.02 eV at most), and 4 vacancies' formation energies by 0.01 eV on average (0.3% of their size, and 0.02 eV at most). The search can miss a lower path or form. Of 53 routes that a test searched again, twice as hard and with other potentials, 4 ended with a saddle or a resting form over 0.1 eV lower, and 2 with one that much higher, by up to 23% of the barrier. ", "host": {"name": "NbB₂", "structure": "AlB₂ type", "space_group": "P6/mmm (191)", "r²SCAN lattice constants, Å": [3.102, 3.102, 3.324], "r²SCAN bulk modulus, GPa": 297, "supercell": "192 sites, at least 12.41 Å from their images", "formation energy, eV per atom": {"r²SCAN": -0.75, "PBEsol": -0.79, "RPBE": -0.71, "optB86b-vdW": -0.74}, "r²SCAN mean Bader charges, e": {"Nb": 1.42, "B": -0.71}}, "values": {"migration barrier, eV": {"r²SCAN": 3.44, "PBEsol": 3.25, "RPBE": 3.3, "optB86b-vdW": 3.26}, "solution energy, eV": {"r²SCAN": 7.37, "PBEsol": 7.54, "RPBE": 7.39, "optB86b-vdW": 7.35}, "highest saddle over the guest's own element, eV": {"r²SCAN": 10.81, "PBEsol": 10.8, "RPBE": 10.7, "optB86b-vdW": 10.61}, "directions": "That barrier is for travel in all three dimensions.", "with the guest never resting on a host atom's site": {"lowest such form over the lowest of all, eV": {"r²SCAN": 3.24, "PBEsol": 3.12, "RPBE": 3.16, "optB86b-vdW": 3.11}, "migration barrier from that form, eV": {"r²SCAN": 0.2, "PBEsol": 0.14, "RPBE": 0.14, "optB86b-vdW": 0.14}}, "agreement": "r²SCAN, PBEsol, RPBE and optB86b-vdW put the migration barrier from 3.25 to 3.44 eV, a spread of 6% of r²SCAN's value."}, "rates": {"about": "Each is log₁₀ of a rate in s⁻¹, as ν exp(−E/kT) with that functional's energy. ν is 4.4 THz, the frequency in a sine-shaped well of the limiting hop's r²SCAN height, length and mass. That leaves out the entropy and the number of equivalent hops, which can add two or more decades, and an error of 0.1 eV is 0.75 decades at 400 °C.", "one interstitial's passages over the highest saddle": {"100 °C": {"r²SCAN": -33.8, "PBEsol": -31.3, "RPBE": -32.0, "optB86b-vdW": -31.3}, "400 °C": {"r²SCAN": -13.1, "PBEsol": -11.7, "RPBE": -12.1, "optB86b-vdW": -11.7}, "800 °C": {"r²SCAN": -3.5, "PBEsol": -2.6, "RPBE": -2.9, "optB86b-vdW": -2.6}}}, "the lowest form, in r²SCAN": {"form": "The guest is on a site of B, 0.05 Å from its centre. Empty or shared site: B (1.7 Å from the guest). An atom of B (2.0 Å from the guest) lies off the sites, 1.55 Å from an atom of B. An atom of B (2.0 Å from the guest) lies off the sites, 1.55 Å from an atom of B.", "guest's nearest atoms' distances, Å": {"B": [1.98, 1.98, 2.03, 2.04]}, "guest's moment, μB": 0.0, "relaxation volume, Å³": 19.6, "atoms around the guest (x y z from it, Å)": "B 1.69 1.02 0.00; B -1.69 1.02 0.00; B 0.00 -1.88 0.78; B 0.00 -1.88 -0.78; Nb 0.00 1.91 1.74; Nb 0.00 1.91 -1.74; Nb -1.64 -0.84 1.86; Nb -1.64 -0.84 -1.86; Nb 1.64 -0.84 -1.86; Nb 1.64 -0.84 1.86; B 1.44 -2.60 0.00; B -1.44 -2.60 0.00; B 3.12 0.04 0.00; B -3.12 0.04 0.00; B 1.57 2.75 0.00; B -1.57 2.75 0.00; B 0.00 0.06 3.36; B 0.00 0.06 -3.36"}, "the highest saddle, in r²SCAN": {"on a hop in which": "the guest moves 0.98 Å", "guest's nearest atoms' distances, Å": {"B": [1.92, 1.97, 2.16, 2.27], "Nb": [2.2, 2.2, 2.38]}, "guest's Bader charge, e": 0.03, "guest's Bader volume, Å³": 9.3, "guest's moment, μB": 0.0, "relaxation volume, Å³": 20.4, "atoms around the guest (x y z from it, Å)": "B 0.00 0.39 1.88; B 0.00 0.39 -1.93; B 0.00 -1.42 1.63; Nb -2.09 -0.69 -0.14; Nb 2.09 -0.69 -0.14; B 0.00 -1.41 -1.78; Nb 0.00 2.38 -0.13; B -1.58 1.25 1.60; B 1.58 1.25 1.61; B -1.59 1.26 -1.80; B 1.59 1.26 -1.80; Nb 0.00 -3.17 -0.09; B -1.57 -2.31 1.61; B 1.57 -2.31 1.61; B -1.58 -2.32 -1.80; B 1.58 -2.32 -1.80"}, "path": {"about": "Energies here are r²SCAN's with the quicker settings, over form A, which is the lowest with the final ones. These hops can be repeated without end, and each round advances the guest by 3.32 Å along [0 0 1] on average.", "forms": {"A": {"energy, eV": 0.0, "form": "The guest is on a site of B, 0.05 Å from its centre. Empty or shared site: B (1.7 Å from the guest). An atom of B (2.0 Å from the guest) lies off the sites, 1.55 Å from an atom of B. An atom of B (2.0 Å from the guest) lies off the sites, 1.55 Å from an atom of B."}, "B": {"energy, eV": 0.48, "form": "The guest is on a site of B, 0.1 Å from its centre. An atom of B (2.1 Å from the guest) lies off the sites, 1.64 Å from an atom of B."}, "C": {"energy, eV": 0.65, "form": "The guest is on a site of B, 0.08 Å from its centre. An atom of B (2.0 Å from the guest) lies off the sites, 1.59 Å from an atom of B."}, "D": {"energy, eV": 3.25, "form": "The guest lies off the sites, 1.17 Å from the nearest."}}, "hops": [{"from": "A", "to": "B", "in which": "an atom of B moves 0.76 Å and an atom of B moves 0.67 Å", "top, eV": 0.63}, {"from": "B", "to": "C", "in which": "an atom of B moves 1.47 Å", "top, eV": 1.01}, {"from": "C", "to": "D", "in which": "an atom of B moves 1.48 Å and the guest moves 1.24 Å", "top, eV": 3.43}, {"from": "D", "to": "D", "in which": "the guest moves 0.98 Å", "top, eV": 3.49}, {"from": "D", "to": "C", "in which": "an atom of B moves 1.48 Å and the guest moves 1.24 Å", "top, eV": 3.43}, {"from": "C", "to": "B", "in which": "an atom of B moves 1.47 Å", "top, eV": 1.01}, {"from": "B", "to": "A", "in which": "an atom of B moves 0.76 Å and an atom of B moves 0.67 Å", "top, eV": 0.63}]}, "notes_on_the_results": {"doubts": ["In r²SCAN this ideal crystal would gain by forming vacancies at any chemical potentials, so a real one probably differs from it, and nothing is given for an equilibrium."]}, "run_times": ["r²SCAN relaxation of the perfect supercell, in our DFT code (192 atoms): 84 s on 16 vCPUs (AMD EPYC).", "r²SCAN single points at the full cutoff, on the fine mesh with a search for lower electronic states, and on the coarse mesh, in our DFT code (192 atoms): 821 s on 16 vCPUs (AMD EPYC).", "single points in PBEsol, RPBE, optB86b-vdW, in our DFT code (192 atoms): 158 s on 8 vCPUs (AMD EPYC).", "relaxations of a reference crystal or molecule in each functional, in our DFT code, 8 runs (1 to 36 atoms): 5 to 49 s each on 8 vCPUs (AMD EPYC).", "a search for forms and paths with the learned potential PET-OMat-S 1.0, which only proposes structures (193 atoms): 2,459 s on 8 vCPUs (AMD EPYC).", "a stretch of the search for the lowest path, which is many r²SCAN relaxations and elastic bands, in our DFT code, 2 runs (193 atoms): 1,074 to 1,116 s each on one H100.", "a search for forms and paths with the learned potential PET-MAD-S 1.6, which only proposes structures (193 atoms): 6,791 s on 8 vCPUs (AMD EPYC).", "r²SCAN single points at the full cutoff, on the fine mesh with a search for lower electronic states, and on the coarse mesh, in our DFT code, 5 runs (193 atoms): 31 to 42 s each on one H100.", "single points in PBEsol, RPBE, optB86b-vdW, in our DFT code (193 atoms): 28 s on one H100."]}